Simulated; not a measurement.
{"formula": "LaUBe26", "space_group": "F432", "property": "orbital make-up of the electronic states", "method": {"name": "r²SCAN, with Löwdin's projections of the states", "program": "our DFT code", "known_error": "In our tests on 61 crystals, our DFT code and VASP agreed within 0.05 eV on a centre and 1 point on a share nine times in ten, but another choice of orbitals often changes a share by 10 to 60% of itself, and typically moves a centre by 0.1 eV, or by 0.3 for an early metal's d and 0.7 for a metal's p."}, "notes": ["Our DFT code projects the states on free atoms' orbitals, made orthogonal by Löwdin's method, and our own script averages over energy, so counts and shares are approximate.", "A shell's centre is the mean energy of the middle 80% of its filled states, over all its element's atoms, and its marks are the means around their 10% and 90% points. Its count includes its share of the bonds, so a formally empty shell has one too.", "Energies are from the Fermi level, and states are counted down to −12 eV, or −17 for La 5d and U 6d. A shell may have gaps between its marks, so its centre is a mean and needn't be a level. Weight in a distant band can pull a mark far out, and the centre too.", "In reality the 5f states of U are much changed by spin–orbit coupling and by correlation, which are left out, so their figures are only a rough guide.", "Densities of states are of both spins, and are converged to about 5%, except beside narrow peaks and in dips. Those at the Fermi level are averaged over about 0.1 eV, so beside a steep edge they take in its tail.", "The d shells of La and U are wide enough to take in part of the neighbours' states, so their weight in the filled states and at the Fermi level can be too high.", "The f shell of La is empty in the free atom, so its count is mixed in from other states, and its weight in the filled states and at the Fermi level depends much on the projection.", "The remaining notes are on the crystal's structure and ground state.", "A partly filled 5f shell has several states in r²SCAN, and a calculation can end in one that is up to 0.1 eV per atom above the lowest, with another gap and another ranking of the magnetic orders. In our tests, r²SCAN's volumes for metals with moments on uranium ran from 4% too small to 7% too large.", "DFT can miss strong correlation in the 5f bands of uranium, so the real states at the Fermi level may be quite different.", "r²SCAN can give a metal moments that are too large, or that the real one lacks, and can choose the wrong order."], "caution": "Some of these results are doubtful; see the notes after them.", "values": {"filled_shells": {"La 5d": {"electrons_per_atom": 2.2, "centre_eV": -2.55, "lower_mark_eV": -5.8, "upper_mark_eV": -0.4}, "La 4f": {"electrons_per_atom": 0.1, "centre_eV": -2.08, "lower_mark_eV": -4.5, "upper_mark_eV": -0.4}, "U 6d": {"electrons_per_atom": 2.7, "centre_eV": -2.77, "lower_mark_eV": -6.1, "upper_mark_eV": -0.5}, "U 5f": {"electrons_per_atom": 2.8, "centre_eV": -0.49, "lower_mark_eV": -2.0, "upper_mark_eV": -0.2}}, "states_at_the_fermi_level_per_eV_per_atom": 0.2, "mean_states_per_eV_per_atom_in_ranges_from_the_fermi_level": {"−1.5 to 0 eV": 0.26, "−0.3 to 0 eV": 0.31, "0 to 0.3 eV": 0.21, "0 to 1.5 eV": 0.25}, "shares_at_the_fermi_level_percent": {"U 5f": 19, "La 5d": 10, "U 6d": 9, "La 4f": 1, "the rest": 62}, "states_at_the_fermi_level_per_eV_per_atom_of_its_element": {"La 5d": 0.52, "La 4f": 0.04, "U 6d": 0.48, "U 5f": 1.04}}, "structure": {"cell": {"a": 10.315}, "sites": [["La", "4a", 0, 0, 0], ["U", "4b", 0.5, 0.5, 0.5], ["Be", "8c", 0.25, 0.25, 0.25], ["Be", "96j", 0.0742, 0.1367, 0.7476]], "relaxed_in": "r²SCAN", "starting_structure": "a guess, made by putting other elements into another crystal's structure, and relaxing or resizing it with learned potentials"}, "ground_state": {"method": "r²SCAN", "program": "our DFT code", "energy_above_hull_meV_per_atom": 0, "magnetic_order": "ferromagnetic"}, "notes_on_the_results": {"notes": ["Within 1.5 eV of the Fermi level the density of states, per eV and atom and averaged over about 0.1 eV, is highest (0.48) at +1.30 eV. Within 1.5 eV of the Fermi level it is lowest (0.098) at −0.80 eV.", "The rest of the states lies in shells that aren't named, such as most elements' outer s, or in no orbital, as between the atoms. At the Fermi level it is so large that the named shells are a poor description. Most metals' empty p shells aren't projected on, so their neighbours' counts and shares take in part of that weight.", "The remaining notes are on the crystal's structure and ground state.", "The ground state's moments on uranium are the spins alone, without the orbital moments that spin–orbit coupling brings. The real moments on uranium, and their order, may be quite different, and in many such metals they vanish."]}, "run_times": {"this_property": ["Our DFT code, r²SCAN single point with density of states, 2 runs (28 atoms, 11×11×11 k-mesh for the density of states, spin-polarised): 26 s (6×6×6 k-mesh) and 36 s (9×9×9 k-mesh) on 16 vCPUs (AMD EPYC)."]}}